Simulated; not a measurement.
{"series": "The ideal strength of hcp crystals in biaxial tension in (1 0 -1 0)", "what_changes": "the crystal", "about": "These values are gathered from the members' own records, and the series may have further members that aren't given here. A pair of members is compared in the methods that have both. The methods disagree on it if two put it in opposite orders, each by more than any stated margin, and it's otherwise too close to tell if one is within that margin. Signs are counted likewise. A percentage is null where the mean size is within the margin. Agreement between methods doesn't show that they're right.", "quantities": [{"quantity": "the peak stress, in GPa", "methods_and_checks": ["The ideal strength is the first peak of the true stress against the engineering strain, along a path that keeps the cell's periodicity and the symmetry that the load leaves. It is an upper bound for a crystal with no defects, and real ones usually fail far below it. Each functional followed its own path in VASP 6.6.1 (a patched build). Values of this sort haven't been checked against measurements."], "members": [{"member": "hcp Co", "note": "In PBEsol the path becomes unstable at about 6.8% strain and 21.1 GPa, which is 84% of its highest stress, by a soft phonon at q = (0.5, 0, 0). Beyond that the crystal would leave this path. It may fail there, or turn into a less symmetric form that carries more, which wasn't followed. The functionals peak at very different strains, so they may not fail in the same way. r²SCAN wrongly puts hcp Co 33 meV an atom above fcc, and in it the basal planes gain about 4 meV an atom by pairing up, even with no load. Where the load's symmetry allows, its path falls into that form, so an early peak of its own is probably the functional's fault.", "PBEsol": 25.2, "r2SCAN": 5.68, "RPBE": 17.2}, {"member": "hcp Ru", "note": "In r²SCAN the path becomes unstable at about 5.5% strain and 29.7 GPa, which is 67% of its highest stress, by a soft phonon at q = (0.5, 0, 0). Beyond that the crystal would leave this path. It may fail there, or turn into a less symmetric form that carries more, which wasn't followed.", "r2SCAN": 44.7, "PBEsol": 46.3, "RPBE": 39.5}], "agreement": {"margin": 0.2, "all methods": {"on_each_member's_sign": {"agree": 2, "disagree": 0}, "on_each_pair's_order": {"agree": 1, "disagree": 0}}, "r2SCAN against PBEsol": {"on_each_member's_sign": {"agree": 2, "disagree": 0}, "on_each_pair's_order": {"agree": 1, "disagree": 0}, "mean_difference": -10.6, "mean_absolute_difference_as_percent_of_the_mean_size": 29.5, "mean_absolute_difference_in_changes_between_members_as_percent_of_their_mean_size": 84.9}, "RPBE against PBEsol": {"on_each_member's_sign": {"agree": 2, "disagree": 0}, "on_each_pair's_order": {"agree": 1, "disagree": 0}, "mean_difference": -7.4, "mean_absolute_difference_as_percent_of_the_mean_size": 20.7, "mean_absolute_difference_in_changes_between_members_as_percent_of_their_mean_size": 5.7}}}, {"quantity": "the strain at the peak, in per cent", "methods_and_checks": ["The ideal strength is the first peak of the true stress against the engineering strain, along a path that keeps the cell's periodicity and the symmetry that the load leaves. It is an upper bound for a crystal with no defects, and real ones usually fail far below it. Each functional followed its own path in VASP 6.6.1 (a patched build). Values of this sort haven't been checked against measurements."], "members": [{"member": "hcp Co", "note": "In PBEsol the path becomes unstable at about 6.8% strain and 21.1 GPa, which is 84% of its highest stress, by a soft phonon at q = (0.5, 0, 0). Beyond that the crystal would leave this path. It may fail there, or turn into a less symmetric form that carries more, which wasn't followed. The functionals peak at very different strains, so they may not fail in the same way. r²SCAN wrongly puts hcp Co 33 meV an atom above fcc, and in it the basal planes gain about 4 meV an atom by pairing up, even with no load. Where the load's symmetry allows, its path falls into that form, so an early peak of its own is probably the functional's fault.", "PBEsol": 12.0, "r2SCAN": 2.2, "RPBE": 8.5}, {"member": "hcp Ru", "note": "In r²SCAN the path becomes unstable at about 5.5% strain and 29.7 GPa, which is 67% of its highest stress, by a soft phonon at q = (0.5, 0, 0). Beyond that the crystal would leave this path. It may fail there, or turn into a less symmetric form that carries more, which wasn't followed.", "r2SCAN": 13.0, "PBEsol": 13.1, "RPBE": 13.2}], "agreement": {"margin": 2.0, "all methods": {"on_each_member's_sign": {"agree": 2, "disagree": 0}, "on_each_pair's_order": {"agree": 0, "disagree": 0, "too_close_to_tell": 1}}, "r2SCAN against PBEsol": {"on_each_member's_sign": {"agree": 2, "disagree": 0}, "on_each_pair's_order": {"agree": 0, "disagree": 0, "too_close_to_tell": 1}, "mean_difference": -4.95, "mean_absolute_difference_as_percent_of_the_mean_size": 39.4, "mean_absolute_difference_in_changes_between_members_as_percent_of_their_mean_size": null}, "RPBE against PBEsol": {"on_each_member's_sign": {"agree": 2, "disagree": 0}, "on_each_pair's_order": {"agree": 0, "disagree": 0, "too_close_to_tell": 1}, "mean_difference": -1.7, "mean_absolute_difference_as_percent_of_the_mean_size": 14.3, "mean_absolute_difference_in_changes_between_members_as_percent_of_their_mean_size": null}}}]}